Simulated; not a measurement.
{"reaction": "Ta(CH3O)5 + SiH3N(CH3)2 → Ta(N(CH3)2)(CH3O)4 + SiH3OCH3", "what": "Exchange of ligands in the gas: CH3O on Ta changes places with N(CH3)2 on the Si of SiH3N(CH3)2.", "about": "One reaction of two uncharged molecules in the gas. The first is a precursor for atomic layer or chemical vapour deposition, a fragment of one or the product of its earlier exchanges, and the other a co-reactant, etchant, by-product or radical that it may meet. Such reactions run where doses overlap, and are only analogues of those on a surface. The reaction was listed by rule, so the same pair may react faster in another way, and its molecules may never have been made. Each is taken as a monomer, though some, such as BH3 and many of Al's, dimerise. Formulas show which atoms are joined, and no multiple bonds.", "method": {"program": "PySCF 2.15.1, in Gaussian basis sets with density fitting. Elements beyond Kr have scalar-relativistic core potentials, and lighter ones no relativity.", "search": "The learned potential OrbMol-v2 searched each molecule's shapes, conformers and spins. It sought the path from random guesses with the bonds half made, and by drawing the free molecules together, and followed each saddle down on both sides. Isomers of one complex are taken to interconvert freely.", "structures": "The lowest few forms of each molecule and the lowest path's saddles were relaxed in ωB97X-D3(BJ), in def2-TZVP with def2-SVP on C and H. So were that path's intermediates, and the reactants' complex and the deepest one where the potential binds them by over 34 kJ/mol, in one whole spin. That functional also gave the harmonic vibrations (by finite differences), the dipoles, the Mayer bond orders and the Hirshfeld charges, whose free atoms are spherical, spin-restricted Hartree–Fock ones.", "energies": "Single points on those structures in def2-TZVPD, with no counterpoise correction. ωB97M-V is the main method, and each molecule has the spin that is lowest in it. Open shells are unrestricted, and so is a singlet saddle, pair's complex or molecule with a partly filled d shell, where ωB97X-D3(BJ) finds that lower. Those states were tested for stability only in that functional, from which the others start. The d⁰ molecules of Cr, Ru and Os were tested too, unless a doubt says otherwise, but are taken as open shells only where all four functionals prefer that by 8 kJ/mol or more, since exact exchange favours it. Other singlet molecules are restricted and untested. r²SCAN has no exact exchange, and usually puts barriers too low. Spin–orbit coupling is left out, but for the levels of free O, OH and halogen atoms, which are from separate first-order PBE0 runs in our DFT code.", "thermal_terms": "Ideal gases at 1 bar, of rigid rotors with unscaled harmonic vibrations, each in one conformer. The entropy of modes under about 100 cm⁻¹ is damped by Grimme's formula. All the methods share these terms.", "rates": "Transition-state theory from the free reactants over each saddle, with Eckart's tunnelling. That is in series with their meeting, as hard spheres 5 Å across, and with the products' parting, by detailed balance with such a meeting (or for a single product, with its falling apart at kT/h). They're forward rates, in the limit of high pressure, with any complex in a steady state. An error of 10 kJ/mol changes one eightfold at 300 °C. The shared entropies' error can be tenfold too, and isn't in the spread."}, "known_errors": ["Against measurements on small molecules, ωB97M-V missed three of our five marks. Its reaction enthalpies are off by 7 kJ/mol on average (8%) in 27 cases with no transition metal, which passed, and by 20 (24%) in 14 with one, which missed. Its 16 rates of abstraction are off threefold on average, which passed. Its 12 other rates are off twentyfold, and their changes between like cases by 106%, which missed. The worst are its only two of transition metals: Ti(NMe2)4 with NH3 is ten million times too slow, for no known reason, and Fe(CO)4 with H2, which changes spin, 20,000 times too fast. Its 20 activation energies are off by 7 kJ/mol (42%), which missed. In that order CCSD(T), which lacks that Ti case, is off by 6%, 16%, elevenfold, eightfold and 21%. Four more cases have no calculated rate. Nearly all the rates are of silanes and germanes, and none is of Mo, W, Ru, Rh or Ir, nor of an exchange between centres, a silylation, an addition to an oxo or a transfer of O.", "In 47 random cases with a rate, most of them small, a separate search from other random starts gave one over ten times higher in 1 (2%), by 300,000 times, and over ten times lower in 2.", "DFT refines only the potential's lowest saddle for a stage, unless that fails. "], "molecules": {"Ta(CH3O)5": {"spin": "singlet", "reacting_bonds": ["Ta–O 1.92 Å, order 1.05"], "charges_e": ["Ta +0.87"], "dipole_D": 1.15, "symmetry_number": 1}, "SiH3N(CH3)2": {"spin": "singlet", "reacting_bonds": ["Si–N 1.72 Å, order 1.11"], "charges_e": ["Si +0.34"], "dipole_D": 1.06, "symmetry_number": 1}, "Ta(N(CH3)2)(CH3O)4": {"spin": "singlet", "reacting_bonds": ["Ta–N 1.99 Å, order 1.14"], "charges_e": ["Ta +0.84"], "dipole_D": 0.07, "symmetry_number": 2}, "SiH3OCH3": {"spin": "singlet", "reacting_bonds": ["Si–O 1.65 Å, order 1.13"], "charges_e": ["Si +0.38"], "dipole_D": 1.22, "symmetry_number": 1}}, "reaction_enthalpy_at_298_K_kJ_mol": {"ωB97M-V": 6.1, "PW6B95-D3(BJ)": 6.4, "PBE0-D3(BJ)": 8.0, "r²SCAN-D4": 8.4, "range": "2.3 kJ/mol, of values near zero", "signs": "agree"}, "of_which_zero_point_kJ_mol": 0.0, "reaction_entropy_at_298_K_J_mol_K": -10.7, "ωB97M-V_reaction_free_energy_at_1_bar_kJ_mol": {"100 °C": 10.3, "200 °C": 11.6, "300 °C": 12.9, "400 °C": 14.3}, "paths": [{"whole_spin": "singlet", "tries": 124, "path": "The lowest found. A lower one may exist.", "stages": [{"no_barrier": "On the potential the free reactants can fall together into an intermediate with both the old and the new bonds with no barrier. ωB97X-D3(BJ) single points at 18 places on that approach, from +5 to -98 kJ/mol over those molecules in their lowest spins, show none over 4 kJ/mol, though one between two of them wouldn't show, and that functional and basis tend to bind more than ωB97M-V does."}, {"no_barrier": "On the potential the free products can fall together into an intermediate with both the old and the new bonds with no barrier. ωB97X-D3(BJ) single points at 20 places on that approach, from +5 to -96 kJ/mol over those molecules in their lowest spins, show none over 4 kJ/mol, though one between two of them wouldn't show, and that functional and basis tend to bind more than ωB97M-V does."}], "lowest_complexes_found": [{"what": "an intermediate with both the old and the new bonds", "enthalpy_over_the_free_reactants_at_298_K_kJ_mol": {"ωB97M-V": -72.4, "PW6B95-D3(BJ)": -65.7, "PBE0-D3(BJ)": -61.5, "r²SCAN-D4": -61.9, "range": "10.9 kJ/mol, 17% of their mean size", "signs": "agree"}, "entropy_at_298_K_J_mol_K": -228.4, "parting": ["Ta–O 2.08 Å, order 0.58", "Si–N 1.85 Å, order 0.79"], "forming": ["Ta–N 2.28 Å, order 0.45", "Si–O 1.98 Å, order 0.46"], "charge_on_the_first_reactants_atoms_e": 0.02}]}], "rates": {"no_saddle": "The methods enter only by the reaction's free energy, so their agreement says nothing of the rate's error.", "°C": [100, 200, 300, 400], "log10_rate_constant_cm3_per_molecule_and_s": {"ωB97M-V": [-11.0, -10.8, -10.6, -10.5], "PW6B95-D3(BJ)": [-11.0, -10.8, -10.7, -10.6], "PBE0-D3(BJ)": [-11.2, -11.0, -10.8, -10.7], "r²SCAN-D4": [-11.3, -11.0, -10.8, -10.7], "range": [0.3, 0.2, 0.2, 0.2]}, "ωB97M-V_log10_chance_per_collision": [-1.4, -1.3, -1.2, -1.1], "ωB97M-V_limited_at_300_°C_by": "the products' parting, so this is only a ceiling, and the need to line up can make the real rate far lower"}, "run_times": ["search over shapes, conformers and spins, with the learned potential OrbMol-v2, 2 runs (26 to 30 atoms): 202 to 218 s each on 16 vCPUs (AMD EPYC).", "ωB97X-D3(BJ) relaxations and vibrations, and single points in four functionals, in PySCF, 2 runs (26 to 30 atoms): 2,160 to 7,297 s each on 16 vCPUs (AMD EPYC, Intel Xeon).", "search over shapes, conformers and spins, with the learned potential OrbMol-v2, 2 runs (9 to 13 atoms): 20 s each on 4 vCPUs (AMD EPYC).", "ωB97X-D3(BJ) relaxations and vibrations, and single points in four functionals, in PySCF, 2 runs (9 to 13 atoms): 119 to 245 s each on 4 vCPUs (AMD EPYC, Intel Xeon).", "search for a reaction's path, with the learned potential OrbMol-v2 (39 atoms): 3,187 s on 16 vCPUs (AMD EPYC).", "ωB97X-D3(BJ) single points along a path, in PySCF, 2 runs (39 atoms): 1,127 to 1,680 s each on 32 vCPUs (AMD EPYC).", "ωB97X-D3(BJ) relaxation of a complex, its vibrations, and single points in four functionals, in PySCF, 2 runs (39 atoms): 8,441 to 15,814 s each on 32 vCPUs (AMD EPYC)."]}